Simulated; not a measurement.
{"material": "R-3m BaTiF₆(01-12) on Pmmn CrSBr(001)", "family": "junctions of semiconductors and insulators", "design": {"substrate": "CrSBr", "film": "BaTiF6", "fit": 1}, "method": "One abrupt interface between two stoichiometric slabs in vacuum, at 0 K, with the film strained to the substrate. Indices are on the axes of each space group's standard setting. Each crystal was relaxed beforehand in r²SCAN+rVV10 in VASP. The learned potential PET-MAD ranked its faces and endings, and with D3 chose the arrangement, and but for magnetic metals and some other magnets set the film's thinning and inner displacements and each slab's far face, which DFT holds as they are. r²SCAN+rVV10 in our DFT code (PAW, 480 eV, dipole correction) relaxed up to 6 Å on each side of the interface, and the same atoms of each slab alone, for up to three pairs of endings. The values are those of the pair with the highest work of separation less the cost of its two cuts, which is the potential's less what the bare slabs gain in DFT. Band edges are those of the unstrained bulk crystals in HSE06, plus any spin–orbit shift from r²SCAN in VASP, lined up by the atoms' potentials in each slab's middle, and followed to the interface along any field there.", "check_against_measurements": {"summary": "The valence offsets were compared with published measurements on 103 pairs, whatever face was measured, and the conduction offsets on 40, many of them derived from measured gaps. They were 0.91 and 0.93 eV off (root mean square). Half of the valence offsets were within 0.38 eV, but 19 missed by over 1 eV, and the worst by 3.9 eV. Sorted afterwards, those with a face that is said to be made neutral by a partly filled plane, or with a warning of a field, did no better than predicting no change, and those with a gap of over 6 eV were about 1.2 eV off. The work and the dipole are unchecked. About a fifth of the library was added after this comparison: most of its magnets, ordered alloys and semimetals, every crystal of over 24 atoms, and those with Pr, Nd or a noble gas.", "properties": {"valence offset": {"bar": "missed, with a mean error in a change of 0.92 eV, against a bar of 0.35 and 1.76 for predicting no change", "least_change_taken_as_resolved": "0.95 eV"}, "conduction offset": {"bar": "missed, with a mean error in a change of 0.70 eV, against a bar of 0.35 and 1.42 for predicting no change", "least_change_taken_as_resolved": "0.95 eV"}}}, "warnings": ["HSE06 can miss a magnet's gap by over 1 eV. It makes those of iron(III)'s and chromium(III)'s oxides too wide, and those of manganese(II)'s compounds too narrow.", "Nothing tests how far the two crystals would react in time, or whether this interface could be grown. Other faces, endings or oxygen contents can give very different values."], "substrate": {"formula": "CrSBr", "space_group": "Pmmn", "lattice_lengths_A": [3.525, 4.746, 7.974], "face": "(001)", "cells_in_the_ending": 1, "outer_planes_before_relaxing": "Br, Cr at 1.8 Å, S at 2.2 Å", "on_the_relaxed_bare_face": "each element's outermost atom lies at a depth of 0.0 Å for Br, 1.8 Å for Cr and 2.2 Å for S", "hse06_gap_eV": 1.73, "r2scan_rvv10_gap_without_spin_orbit_coupling_eV": 0.89, "spin_orbit_coupling_included": true, "bare_ionisation_energy_eV": 6.88, "bare_electron_affinity_eV": 5.14}, "film": {"formula": "BaTiF6", "space_group": "R-3m", "lattice_lengths_A": [7.346, 7.346, 7.177], "face": "(01-12)", "cells_in_the_ending": 1, "outer_planes_before_relaxing": "F, F₂ at 1.1 Å, BaTi at 1.7 Å, F₂ at 2.3 Å", "on_the_relaxed_bare_face": "each element's outermost atom lies at a depth of 0.0 Å for F, 1.5 Å for Ti and 1.9 Å for Ba", "note": "The lattice lengths are the unstrained crystal's, and the bare levels the strained film's.", "hse06_gap_eV": 6.64, "r2scan_rvv10_gap_without_spin_orbit_coupling_eV": 4.98, "spin_orbit_coupling_included": true, "bare_ionisation_energy_eV": 10.32, "bare_electron_affinity_eV": 3.68}, "fit": "1 cell of BaTiF₆(01-12) on 2 of CrSBr(001), with [01-1-1] along [010], in 33.5 Å² and 84 atoms; the film is strained by −2.5% and −4.0% in the plane and +2.7% along its normal", "values": {"valence_offset_eV": -3.33, "conduction_offset_eV": 1.58, "work_of_separation_J_per_m2": 0.2, "shortest_distance_across_A": 3.2, "interface_dipole_eV": 0.12, "alignment": "straddling (type I), with the lower conduction edge in CrSBr and the higher valence edge in CrSBr"}, "standard_errors": {}, "definitions": {"valence_offset_eV": "The film's valence edge less the substrate's.", "conduction_offset_eV": "The film's conduction edge less the substrate's.", "work_of_separation_J_per_m2": "The energy to part the interface into two relaxed slabs, with the film still strained.", "shortest_distance_across_A": "The shortest distance between an atom of the substrate and one of the film.", "interface_dipole_eV": "How far joining raises the film's levels against the substrate's, from where a common vacuum level puts them."}, "search": ["the learned potential PET-MAD, with D3's dispersion, relaxed 32 placings, and has a work of separation of 0.19 J/m² for this one", "CrSBr ends, before relaxing and in one cell of its face, in Br, Cr at 1.8 Å, S at 2.2 Å", "BaTiF₆ ends, before relaxing and in one cell of its face, in F, F₂ at 1.1 Å, BaTi at 1.7 Å, F₂ at 2.3 Å", "the potential has no spin, and was given Al in place of Cr", "in the search, magnetic CrSBr kept its bulk's structure throughout"], "other_endings": [], "bonding": "shortest distance across 3.20 Å (F–Br, the film's atom first); contacts within 1.17 times their covalent radii and 0.7 Å of both atoms' shortest: none", "magnetism": ["bulk CrSBr is ferromagnetic, with 3.1 µB on Cr and 3.0 µB for each formula unit, which came lowest from 7 collinear starts in VASP's r²SCAN before it was relaxed, though another nearly ties with it; longer and non-collinear orders weren't tried, and the real crystal's may differ", "in our DFT code's spheres, which differ from VASP's, its magnetic atoms nearest the interface have 2.8 µB on Cr, against 2.8 µB on Cr at the bare face; inside the slab they have 2.8 µB on Cr", "CrSBr's spin–orbit shifts are for one arbitrary direction of its spins", "with spins started as in the bulk, the joined cell has 36.0 µB, and its parts 36.0"], "moments_of_the_structures_atoms_bohr_magnetons": [-0.0, 2.78, -0.11, -0.11, 2.78, -0.0, -0.0, 2.78, -0.11, -0.11, 2.78, -0.0, -0.0, 2.78, -0.11, -0.11, 2.79, -0.0, -0.0, 2.78, -0.11, -0.11, 2.78, -0.0, -0.0, 2.78, -0.11, -0.11, 2.78, -0.0, -0.0, 2.78, -0.12, -0.11, 2.78, -0.0, 0.0, 0.0, 0.0, 0.0, -0.0, 0.0, 0.0, 0.0, 0.0, 0.0, 0.0, -0.0, 0.0, 0.0, 0.0, -0.0, 0.0, -0.0, -0.0, 0.0, -0.0, 0.0, 0.0, -0.0, 0.0, -0.0, -0.0, 0.0, 0.0, 0.0, 0.0, -0.0, 0.0, -0.0, -0.0, 0.0, 0.0, 0.0, -0.0, -0.0, -0.0, 0.0, -0.0, 0.0, 0.0, -0.0, -0.0, -0.0], "structure": {"cell_A": [[0.0, 4.746, 0.0], [-7.051, 0.0, 0.0], [0.0, 0.0, 57.6]], "symbols": "Br Cr S S Cr Br Br Cr S S Cr Br Br Cr S S Cr Br Br Cr S S Cr Br Br Cr S S Cr Br Br Cr S S Cr Br F F F Ba Ti F F F F F F Ba Ti F F F F F F Ba Ti F F F F F F Ba Ti F F F F F F Ba Ti F F F F F F Ba Ti F F F", "substrate_atoms": 36, "positions_from_the_learned_potential_A": [[-3.53, 2.37, 7.29], [-1.76, 2.37, 9.07], [-1.76, 0.0, 9.47], [-3.53, 2.37, 10.68], [-3.53, 0.0, 11.08], [-1.76, 0.0, 12.86], [-3.53, 2.37, 15.26], [-1.76, 2.37, 17.04], [-1.76, 0.0, 17.44], [-3.53, 2.37, 18.65], [-3.53, 0.0, 19.06], [-1.76, 0.0, 20.83], [-3.53, 2.37, 23.24], [-1.76, 2.37, 25.01], [-1.76, 0.0, 25.42], [-3.53, 2.37, 26.63], [-3.53, 0.0, 27.03], [-1.76, 0.0, 28.81], [0.0, 2.37, 7.29], [-5.29, 2.37, 9.07], [-5.29, 0.0, 9.47], [0.0, 2.37, 10.68], [0.0, 0.0, 11.08], [-5.29, 0.0, 12.86], [0.0, 2.37, 15.26], [-5.29, 2.37, 17.04], [-5.29, 0.0, 17.44], [0.0, 2.37, 18.65], [0.0, 0.0, 19.06], [-5.29, 0.0, 20.83], [0.0, 2.37, 23.24], [-5.29, 2.37, 25.01], [-5.29, 0.0, 25.42], [0.0, 2.37, 26.63], [0.0, 0.0, 27.03], [-5.29, 0.0, 28.81], [-0.41, 2.32, 50.31], [-6.05, 4.33, 49.33], [-1.9, 4.28, 49.35], [-3.96, 0.91, 48.39], [-0.44, 3.27, 48.8], [-1.67, 2.05, 48.0], [-6.21, 2.11, 47.97], [-3.92, 3.23, 47.02], [-0.47, 4.1, 47.07], [-2.71, 0.47, 45.95], [-5.24, 0.41, 45.98], [-0.43, 1.69, 45.49], [-3.95, 4.0, 45.28], [-5.21, 2.8, 44.68], [-2.68, 2.83, 44.66], [-0.43, 3.99, 43.86], [-3.97, 0.05, 43.61], [-6.22, 1.19, 42.76], [-1.7, 1.15, 42.79], [-3.96, 2.35, 42.13], [-0.44, 4.72, 42.13], [-1.7, 3.51, 41.5], [-6.22, 3.55, 41.48], [-3.96, 4.64, 40.65], [-0.44, 0.71, 40.4], [-2.7, 1.84, 39.55], [-5.23, 1.8, 39.58], [-0.44, 3.0, 38.92], [-3.96, 0.63, 38.92], [-5.23, 4.16, 38.29], [-2.69, 4.2, 38.27], [-0.43, 0.55, 37.44], [-3.97, 1.36, 37.19], [-6.15, 2.44, 36.4], [-1.63, 2.61, 36.31], [-3.96, 3.69, 35.61], [-0.41, 1.33, 35.76], [-1.8, 0.33, 35.0], [-6.34, 4.72, 35.13], [-4.24, 1.31, 34.08], [-0.19, 2.08, 34.02], [-2.57, 3.02, 33.2], [-5.03, 3.5, 32.95], [-0.41, 4.39, 32.68], [-3.96, 2.05, 32.33], [-5.55, 1.26, 31.73], [-2.72, 0.74, 31.93], [-3.65, 2.84, 30.75]], "relaxed_positions_A": [[-3.53, 2.37, 7.29], [-1.76, 2.37, 9.07], [-1.76, 0.0, 9.47], [-3.53, 2.37, 10.68], [-3.53, 0.0, 11.08], [-1.76, 0.0, 12.86], [-3.53, 2.37, 15.26], [-1.76, 2.37, 17.04], [-1.76, 0.0, 17.44], [-3.53, 2.37, 18.65], [-3.53, 0.0, 19.06], [-1.76, 0.0, 20.83], [-3.53, 2.37, 23.24], [-1.76, 2.37, 25.02], [-1.76, 0.0, 25.43], [-3.52, 2.37, 26.63], [-3.53, -0.0, 27.05], [-1.74, 0.01, 28.84], [0.0, 2.37, 7.29], [-5.29, 2.37, 9.07], [-5.29, 0.0, 9.47], [0.0, 2.37, 10.68], [0.0, 0.0, 11.08], [-5.29, 0.0, 12.86], [0.0, 2.37, 15.26], [-5.29, 2.37, 17.04], [-5.29, 0.0, 17.44], [0.0, 2.37, 18.65], [0.0, 0.0, 19.06], [-5.29, 0.0, 20.83], [0.0, 2.37, 23.24], [-5.29, 2.37, 25.02], [-5.28, 0.0, 25.43], [0.0, 2.38, 26.62], [0.01, 0.0, 27.04], [-5.29, 0.0, 28.82], [-0.4, 2.32, 50.28], [-6.05, 4.33, 49.3], [-1.9, 4.28, 49.33], [-3.95, 0.91, 48.36], [-0.43, 3.27, 48.78], [-1.67, 2.05, 47.97], [-6.21, 2.1, 47.94], [-3.92, 3.23, 46.99], [-0.47, 4.1, 47.04], [-2.71, 0.46, 45.93], [-5.24, 0.41, 45.95], [-0.43, 1.68, 45.46], [-3.95, 4.0, 45.26], [-5.21, 2.8, 44.66], [-2.67, 2.83, 44.64], [-0.43, 3.99, 43.83], [-3.96, 0.05, 43.58], [-6.22, 1.19, 42.73], [-1.7, 1.15, 42.76], [-3.96, 2.34, 42.1], [-0.43, 4.72, 42.1], [-1.7, 3.51, 41.47], [-6.22, 3.55, 41.45], [-3.95, 4.64, 40.62], [-0.44, 0.71, 40.37], [-2.7, 1.84, 39.52], [-5.23, 1.8, 39.55], [-0.43, 3.0, 38.89], [-3.96, 0.63, 38.89], [-5.22, 4.16, 38.26], [-2.69, 4.2, 38.24], [-0.43, 0.55, 37.41], [-3.96, 1.36, 37.16], [-6.15, 2.44, 36.39], [-1.63, 2.6, 36.3], [-3.96, 3.69, 35.58], [-0.41, 1.33, 35.73], [-1.8, 0.33, 34.98], [-6.35, 4.71, 35.11], [-4.24, 1.32, 34.1], [-0.19, 2.07, 34.0], [-2.57, 3.01, 33.21], [-5.03, 3.51, 32.96], [-0.42, 4.37, 32.64], [-3.97, 2.04, 32.34], [-5.57, 1.27, 31.75], [-2.73, 0.72, 31.96], [-3.63, 2.85, 30.77]], "largest_force_eV_per_A": 0.076}, "notes_on_the_results": {"warnings": ["In the slab of BaTiF₆, the elements' potentials have shifted from the bulk's by amounts that differ by 0.33 eV, and their mean places its edges.", "Real CrSBr is an antiferromagnet, whose ferromagnetic layers alternate in direction."]}, "run_times": ["structure search with the learned potential PET-MAD and D3 (84 atoms): 192 s on 16 vCPUs (AMD EPYC).", "r²SCAN+rVV10 potentials and edges of a bulk crystal in our DFT code, 2 runs (6 to 8 atoms): 5 to 9 s each on 16 vCPUs (AMD EPYC).", "HSE06 band edges of a bulk crystal in our DFT code, 2 runs (6 to 8 atoms): 7 to 20 s each on 16 vCPUs (AMD EPYC, Intel Xeon).", "r²SCAN+rVV10 relaxation of a slab in our DFT code, 3 runs (36 to 84 atoms): 28 to 336 s each on 16 vCPUs (AMD EPYC, Intel Xeon).", "r²SCAN+rVV10 single point of a slab in our DFT code, 3 runs (36 to 84 atoms): 19 to 252 s each on 16 vCPUs (AMD EPYC)."]}